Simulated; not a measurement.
{"formula": "V3NiP4", "space_group": "Pm", "property": "magnetic ordering temperature, exchange couplings and magnons", "method": {"name": "r²SCAN linear response, with a classical Monte Carlo", "program": "The DFT code and UppASD 6.0.2"}, "notes": ["The spins are turned slightly, with all the electrons free to relax, and the energy is mapped on E = −Σ J e·e over pairs of unit vectors, so a positive J favours parallel spins.", "The model leaves out anisotropy, which can hold a collinear order against a small gain.", "The Curie–Weiss temperature is much rougher than an ordering temperature, and can have the wrong sign where couplings compete.", "A coupling's neighbours are the number of such pairs that an atom of its first site has, on average.", "An element's sites are numbered as they come in the structure.", "The remaining notes are on the crystal's structure and ground state.", "r²SCAN can give a metal moments that are too large, or that the real one lacks, and can choose the wrong order."], "caution": "Some of these results are doubtful; see the notes after them.", "values": {"curie_temperature_K": null, "mean_field_temperature_K": null, "curie_weiss_temperature_K": -166, "model_keeps_the_order": false, "magnon_bandwidth_meV": null, "mean_spins_with_what_they_induce_μB": {"V1": 0.76, "V2": 0.62, "V3": 0.77}, "chief_couplings": [{"pair": "V1–V2", "distance_Å": 2.7, "neighbours": 1, "spins": "opposed", "J_meV": -39.4}, {"pair": "V1–V2", "distance_Å": 2.76, "neighbours": 1, "spins": "opposed", "J_meV": -15.5}, {"pair": "V1–V2", "distance_Å": 4.22, "neighbours": 2, "spins": "opposed", "J_meV": -2.8}, {"pair": "V2–V3", "distance_Å": 2.92, "neighbours": 2, "spins": "opposed", "J_meV": -15.4}, {"pair": "V2–V3", "distance_Å": 4.01, "neighbours": 2, "spins": "opposed", "J_meV": 4.0}, {"pair": "V1–V1", "distance_Å": 3.24, "neighbours": 2, "spins": "parallel", "J_meV": -1.9}, {"pair": "V2–V2", "distance_Å": 3.24, "neighbours": 2, "spins": "parallel", "J_meV": -6.1}, {"pair": "V3–V3", "distance_Å": 3.24, "neighbours": 2, "spins": "parallel", "J_meV": 0.13}, {"pair": "V1–V3", "distance_Å": 4.41, "neighbours": 2, "spins": "parallel", "J_meV": 5.9}]}, "structure": {"cell": {"a": 5.363, "b": 3.239, "c": 6.098, "beta": 90.35}, "sites": [["V", "1a", 0, 0, 0], ["V", "1a", 0.4953, 0, 0.0854], ["V", "1b", 0.5055, 0.5, 0.4831], ["Ni", "1b", 0.0008, 0.5, 0.5884], ["P", "1a", 0.2913, 0, 0.7057], ["P", "1a", 0.8116, 0, 0.3611], ["P", "1b", 0.1948, 0.5, 0.2212], ["P", "1b", 0.6947, 0.5, 0.8546]], "relaxed_in": "r²SCAN", "starting_structure": "a guess, made by putting other elements into another crystal's structure, and relaxing or resizing it with learned potentials"}, "ground_state": {"method": "r²SCAN", "program": "dft", "energy_above_hull_meV_per_atom": 64, "magnetic_order": "ferrimagnetic"}, "notes_on_the_results": {"notes": ["In this calculation it is a metal.", "All of one atom's couplings add up to: V1 +72.8, V2 +68.7, V3 +31.9 meV. In such a sum each counts as positive where it favours this order. The model fades them out between 12 and 24 Å, and each sum is of the faded ones, though the chief couplings are given whole. In the model, parallel spins lie 54 meV per spin above this order, with the structure held.", "Cooled in UppASD, the model ends in a spiral or canted state, 0.43 meV per spin below this order. That gain is 1.5% of the cooled state's energy. In that state the V1–V2 pairs at 2.76 Å that are opposed in this order have a mean cosine of −0.33, and the V2–V3 pairs at 4.01 Å that are opposed in this order have a mean cosine of +0.68.", "In a classical Monte Carlo (UppASD) the cooled state orders at 84 K, against 269 K in mean field. Since that state isn't the collinear order that was calculated, neither of its temperatures is given as a value. Couplings from small turns may not hold so far from the calculated order, so they suggest only that turning some spins would lower it. Moments this small change their size as they turn, which the model leaves out, so the temperatures may be wrong by a factor of two or more. In a ferrimagnet the Curie–Weiss temperature describes only the susceptibility far above the transition, and says little about the transition itself.", "The response is on a k-mesh of 864 points, with a smearing of 0.1 eV.", "A metal's distant couplings converge slowly. In our test on 142 metals of up to 16 atoms, by the force theorem, a k-mesh 1.5 times as fine, with the couplings faded out by 36 Å, changed the mean-field temperature by a median 1%. It changed those stiffnesses and magnon speeds that we would give as values by a median 3%, and one in ten by over 14%, and it reversed the order's stability against small turns in 9 of the metals."]}, "run_times": {"this_property": ["r²SCAN single point (8 atoms, 144 k-points, spin-polarised, light settings): 14 s on 4 vCPUs (Intel Xeon).", "r²SCAN single point with exchange couplings (8 atoms, 864 k-points, spin-polarised): 13 min on 8 vCPUs (Intel Xeon).", "UppASD, classical Heisenberg Monte Carlo temperature scan with the model's ground state (3 spins and 2,434 couplings per cell, supercells of some thousands of spins): 9.7 min on 4 vCPUs (AMD EPYC).", "Together these used 2.4 vCPU-hours."]}}